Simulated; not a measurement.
{"formula": "CaMoO3(SeO3)", "space_group": "P-1", "property": "Bader charges", "method": {"name": "r²SCAN, with Bader's analysis of the density", "program": "our DFT code", "known_error": "In our tests on over 100 crystals, our DFT code's and VASP's mean charges of an element differed by 0.01 e in the median, and by about 0.3 e at most, in perchlorates, where our DFT code's match a calculation with all the electrons."}, "notes": ["Sites are numbered by element in the order of the structure's list, and are given only where an element's atoms differ by 0.05 e or more.", "A Bader charge is not an oxidation state: in a salt it's usually smaller, and in an alloy it also counts how the atoms share the space.", "Our own script averages the atoms' charges, and gives any maximum of the density on a bond between two like atoms of a non-metal or metalloid to those atoms.", "The remaining notes are on the crystal's structure and ground state.", "The gap in r²SCAN is typically 20 to 30% too narrow, by our tests."], "structure": {"cell": {"a": 6.659, "b": 7.121, "c": 10.443, "alpha": 80.35, "beta": 77.92, "gamma": 89.06}, "sites": [["Ca", "2i", 0.1551, 0.2126, 0.1616], ["Ca", "2i", 0.2549, 0.359, 0.4905], ["Mo", "2i", 0.324, 0.0394, 0.8016], ["Mo", "2i", 0.3358, 0.536, 0.8024], ["Se", "2i", 0.1347, 0.6913, 0.2122], ["Se", "2i", 0.2194, 0.8581, 0.5203], ["O", "2i", -0.0001, 0.8962, 0.1954], ["O", "2i", 0.0095, 0.4778, 0.8304], ["O", "2i", 0.025, 0.1841, 0.394], ["O", "2i", 0.0814, 0.6218, 0.3791], ["O", "2i", 0.2174, 0.7814, 0.8283], ["O", "2i", 0.2792, 0.072, 0.9641], ["O", "2i", 0.3024, 0.0335, 0.5959], ["O", "2i", 0.3262, 0.4357, 0.9637], ["O", "2i", 0.3401, 0.6527, 0.5809], ["O", "2i", 0.3578, 0.3116, 0.7232], ["O", "2i", 0.4061, 0.3854, 0.2494], ["O", "2i", 0.4192, 0.0152, 0.2292]], "relaxed_in": "r²SCAN", "starting_structure": "a guess, made by putting other elements into another crystal's structure, and relaxing or resizing it with learned potentials"}, "values": {"mean_charges_e": {"Ca": 1.67, "Mo": 2.83, "Se": 2.11, "O": -1.1}, "charges_of_unlike_sites_e": {"O1": -1.19, "O2": -1.18, "O3": -1.2, "O4": -1.2, "O5": -1.14, "O6": -0.9, "O7": -1.2, "O8": -0.87, "O9": -1.23, "O10": -1.13, "O11": -1.02, "O12": -0.94}, "mean_basin_volumes_Å3": {"Ca": 11.9, "Mo": 9.0, "Se": 14.1, "O": 14.0}}, "ground_state": {"method": "r²SCAN", "program": "our DFT code", "energy_above_hull_meV_per_atom": 0, "magnetic_order": "none"}, "run_times": {"this_property": ["Our DFT code, r²SCAN single point with Bader charges (36 atoms, 90 k-points): 34 s on 16 vCPUs (AMD EPYC)."]}}